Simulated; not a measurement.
{"material": "Fddd Ag₂SO₄(001) on Fm-3m PbS(100)", "family": "junctions of semiconductors and insulators", "design": {"substrate": "PbS", "film": "Ag2SO4", "fit": 1}, "method": "One abrupt interface between two stoichiometric slabs in vacuum, at 0 K, with the film strained to the substrate. Indices are on the axes of each space group's standard setting. Each crystal was relaxed beforehand in r²SCAN+rVV10 in VASP. The learned potential PET-MAD ranked its faces and endings, and with D3 chose the arrangement, and but for magnetic metals and some other magnets set the film's thinning and inner displacements and each slab's far face, which DFT holds as they are. r²SCAN+rVV10 in our DFT code (PAW, 480 eV, dipole correction) relaxed up to 6 Å on each side of the interface, and the same atoms of each slab alone, for up to three pairs of endings. The values are those of the pair with the highest work of separation less the cost of its two cuts, which is the potential's less what the bare slabs gain in DFT. Band edges are those of the unstrained bulk crystals in HSE06, plus any spin–orbit shift, lined up by the atoms' potentials in each slab's middle, and followed to the interface along any field there. The spin–orbit shifts of PbS are HSE06's own, on that build. They're how far the whole zone's edges move, against the mean potential, when the coupling is turned on. The spin–orbit shifts of Ag₂SO₄ are from r²SCAN in VASP.", "check_against_measurements": {"summary": "The valence offsets were compared with published measurements on 103 pairs, whatever face was measured, and the conduction offsets on 40, many of them derived from measured gaps. They were 0.91 and 0.93 eV off (root mean square). Half of the valence offsets were within 0.38 eV, but 19 missed by over 1 eV, and the worst by 3.9 eV. Sorted afterwards, those with a face that is said to be made neutral by a partly filled plane, or with a warning of a field, did no better than predicting no change, and those with a gap of over 6 eV were about 1.2 eV off. The work and the dipole are unchecked. About a fifth of the library was added after this comparison: most of its magnets, ordered alloys and semimetals, every crystal of over 24 atoms, and those with Pr, Nd or a noble gas.", "properties": {"valence offset": {"bar": "missed, with a mean error in a change of 0.92 eV, against a bar of 0.35 and 1.76 for predicting no change", "least_change_taken_as_resolved": "0.95 eV"}, "conduction offset": {"bar": "missed, with a mean error in a change of 0.70 eV, against a bar of 0.35 and 1.42 for predicting no change", "least_change_taken_as_resolved": "0.95 eV"}}}, "known_limit": "Our DFT code often warns that a k-mesh, which is shifted off Γ, lacks the crystal's symmetry. For 107 bulk crystals with that warning, the HSE06 gaps were within 0.1 eV of VASP's. Its effect on the slabs is untested.", "warnings": ["Nothing tests how far the two crystals would react in time, or whether this interface could be grown. Other faces, endings or oxygen contents can give very different values."], "caution": "Some of these results are doubtful; see the notes after them.", "substrate": {"formula": "PbS", "space_group": "Fm-3m", "lattice_lengths_A": [5.944, 5.944, 5.944], "face": "(100)", "cells_in_the_ending": 1, "outer_planes_before_relaxing": "PbS, PbS at 3.0 Å", "on_the_relaxed_bare_face": "each element's outermost atom lies at a depth of 0.0 Å for Pb and 0.0 Å for S", "hse06_gap_eV": 0.3, "r2scan_rvv10_gap_without_spin_orbit_coupling_eV": 0.59, "spin_orbit_coupling_included": true, "bare_ionisation_energy_eV": 4.4, "bare_electron_affinity_eV": 4.1}, "film": {"formula": "Ag2SO4", "space_group": "Fddd", "lattice_lengths_A": [5.774, 10.155, 12.617], "face": "(001)", "cells_in_the_ending": 1, "outer_planes_before_relaxing": "O₂, Ag₂S at 0.9 Å, O₂ at 1.7 Å", "on_the_relaxed_bare_face": "each element's outermost atom lies at a depth of 0.0 Å for O, 0.8 Å for S and 0.8 Å for Ag", "note": "The lattice lengths are the unstrained crystal's, and the bare levels the strained film's.", "hse06_gap_eV": 3.16, "r2scan_rvv10_gap_without_spin_orbit_coupling_eV": 1.77, "spin_orbit_coupling_included": true, "bare_ionisation_energy_eV": 7.1, "bare_electron_affinity_eV": 3.94}, "fit": "3 cells of Ag₂SO₄(001) on 5 of PbS(100), with [110] along [001], in 88.3 Å² and 206 atoms; the film is strained by +1.9% and −1.5% in the plane and −0.1% along its normal", "values": {"valence_offset_eV": -1.49, "conduction_offset_eV": 1.37, "work_of_separation_J_per_m2": 0.65, "shortest_distance_across_A": 2.48, "interface_dipole_eV": 1.2, "alignment": "straddling (type I), with the lower conduction edge in PbS and the higher valence edge in PbS"}, "standard_errors": {}, "definitions": {"valence_offset_eV": "The film's valence edge less the substrate's.", "conduction_offset_eV": "The film's conduction edge less the substrate's.", "work_of_separation_J_per_m2": "The energy to part the interface into two relaxed slabs, with the film still strained.", "shortest_distance_across_A": "The shortest distance between an atom of the substrate and one of the film.", "interface_dipole_eV": "How far joining raises the film's levels against the substrate's, from where a common vacuum level puts them."}, "search": ["the learned potential PET-MAD, with D3's dispersion, relaxed 32 placings, and has a work of separation of 0.59 J/m² for this one", "PbS ends, before relaxing and in one cell of its face, in PbS, PbS at 3.0 Å", "Ag₂SO₄ ends, before relaxing and in one cell of its face, in O₂, Ag₂S at 0.9 Å, O₂ at 1.7 Å"], "other_endings": [], "bonding": "shortest distance across 2.48 Å (Ag–S, the film's atom first); contacts within 1.17 times their covalent radii and 0.7 Å of both atoms' shortest: Ag–S 5.7 per nm² at 2.48–2.65 Å, Ag–Pb 1.1 per nm² at 3.23 Å", "structure": {"cell_A": [[4.203, 4.203, 0.0], [-12.61, 8.407, 0.0], [0.0, 0.0, 53.76]], "symbols": "Pb S Pb S Pb S Pb S Pb S Pb S Pb S Pb S Pb S Pb S Pb S Pb S Pb S Pb S Pb S Pb S Pb S Pb S Pb S Pb S Pb S Pb S Pb S Pb S Pb S Pb S Pb S Pb S Pb S Pb S Pb S Pb S Pb S Pb S Pb S Pb S Pb S Pb S Pb S Pb S O O Ag Ag S O O O O Ag Ag S O O O O Ag Ag S O O O O Ag Ag S O O O O Ag Ag S O O O O Ag Ag S O O O O Ag Ag S O O O O Ag Ag S O O O O Ag Ag S O O O O Ag Ag S O O O O Ag Ag S O O O O Ag Ag S O O O O Ag Ag S O O O O Ag Ag S O O O O Ag Ag S O O O O Ag Ag S O O O O Ag Ag S O O O O Ag Ag S O O", "substrate_atoms": 80, "positions_from_the_learned_potential_A": [[-6.3, 10.51, 6.6], [-8.4, 8.41, 6.65], [-8.4, 8.4, 9.42], [-6.3, 10.51, 9.38], [-6.3, 10.51, 12.53], [-8.41, 8.41, 12.53], [-8.41, 8.41, 15.51], [-6.3, 10.51, 15.51], [-6.3, 10.51, 18.48], [-8.41, 8.41, 18.48], [-8.41, 8.41, 21.45], [-6.3, 10.51, 21.45], [-6.28, 10.5, 24.46], [-8.41, 8.48, 24.52], [-8.6, 8.42, 27.46], [-6.08, 10.5, 27.13], [-2.1, 6.31, 6.6], [-4.2, 4.21, 6.65], [-4.2, 4.2, 9.42], [-2.1, 6.3, 9.38], [-2.1, 6.3, 12.53], [-4.2, 4.2, 12.53], [-4.2, 4.2, 15.51], [-2.1, 6.3, 15.51], [-2.1, 6.3, 18.48], [-4.2, 4.2, 18.48], [-4.2, 4.2, 21.45], [-2.1, 6.3, 21.45], [-2.04, 6.36, 24.48], [-4.2, 4.33, 24.44], [-4.07, 4.59, 27.45], [-1.87, 6.22, 27.37], [-6.3, 6.31, 6.6], [-4.2, 8.41, 6.65], [-4.2, 8.4, 9.42], [-6.3, 6.3, 9.38], [-6.3, 6.3, 12.53], [-4.2, 8.41, 12.53], [-4.2, 8.41, 15.51], [-6.3, 6.3, 15.51], [-6.3, 6.3, 18.48], [-4.2, 8.41, 18.48], [-4.2, 8.41, 21.45], [-6.3, 6.3, 21.45], [-6.23, 6.37, 24.35], [-4.25, 8.33, 24.36], [-3.88, 8.8, 27.36], [-5.56, 6.92, 28.12], [-10.5, 10.51, 6.6], [0.01, 0.01, 6.65], [-8.4, 12.61, 9.42], [-10.5, 10.51, 9.38], [2.1, 2.1, 12.53], [0.0, 0.0, 12.53], [0.0, 0.0, 15.51], [2.1, 2.1, 15.51], [2.1, 2.1, 18.48], [0.0, 0.0, 18.48], [0.0, 0.0, 21.45], [-10.51, 10.51, 21.45], [-10.58, 10.4, 24.43], [4.15, 4.24, 24.39], [-8.62, 12.32, 27.37], [-10.86, 10.04, 27.67], [-2.1, 2.1, 6.6], [0.01, 4.21, 6.65], [0.0, 4.2, 9.42], [-2.1, 2.1, 9.38], [-2.1, 2.1, 12.53], [0.0, 4.2, 12.53], [0.0, 4.2, 15.51], [-2.1, 2.1, 15.51], [-2.1, 2.1, 18.48], [0.0, 4.2, 18.48], [0.0, 4.2, 21.45], [-2.1, 2.1, 21.45], [-2.19, 1.99, 24.54], [0.01, 4.2, 24.31], [-0.17, 4.0, 27.22], [-2.33, 1.58, 27.49], [-0.2, 3.53, 47.15], [2.04, 2.5, 47.16], [-9.25, 9.13, 46.27], [-1.51, 5.31, 46.27], [0.92, 3.01, 46.33], [1.45, 4.12, 45.47], [0.39, 1.9, 45.46], [-9.45, 9.65, 43.91], [-1.31, 4.79, 43.91], [1.25, 4.63, 43.1], [0.59, 1.41, 43.1], [-1.88, 3.72, 43.06], [-0.79, 3.17, 42.2], [2.64, 2.87, 42.2], [0.54, 0.77, 40.75], [1.3, 5.26, 40.75], [2.72, 3.49, 39.9], [-0.87, 2.54, 39.91], [0.22, 5.82, 39.9], [-10.41, 9.69, 39.04], [-0.35, 4.75, 39.04], [2.45, 4.05, 37.61], [-0.61, 1.98, 37.61], [-10.68, 10.25, 36.74], [-0.09, 4.19, 36.74], [-2.58, 6.52, 36.75], [-1.49, 5.97, 35.9], [-9.27, 8.47, 35.9], [-0.16, 3.54, 34.26], [2.08, 2.62, 34.25], [-9.17, 9.17, 33.6], [-1.43, 5.53, 33.62], [0.96, 3.09, 33.38], [1.43, 4.2, 32.52], [0.47, 1.97, 32.52], [-9.48, 10.21, 31.32], [-1.53, 5.0, 31.33], [1.29, 5.0, 30.01], [0.94, 1.66, 30.12], [-1.9, 3.8, 30.55], [-0.74, 3.47, 29.66], [3.33, 3.73, 29.83], [-7.21, 10.53, 47.15], [-4.97, 9.51, 47.16], [-3.65, 7.73, 46.27], [-8.52, 12.31, 46.27], [-6.08, 10.02, 46.33], [-9.75, 6.93, 45.47], [-6.61, 8.91, 45.46], [-3.85, 8.25, 43.91], [-8.32, 11.8, 43.91], [-9.96, 7.43, 43.1], [-6.41, 8.41, 43.1], [-8.88, 10.72, 43.06], [-7.8, 10.17, 42.2], [-4.37, 9.87, 42.2], [-6.47, 7.77, 40.75], [-9.9, 8.07, 40.75], [-8.49, 6.29, 39.9], [-7.88, 9.55, 39.91], [-10.99, 8.62, 39.9], [-4.81, 8.29, 39.04], [-7.36, 11.76, 39.04], [-8.76, 6.85, 37.61], [-7.61, 8.99, 37.61], [-5.07, 8.85, 36.74], [-7.09, 11.2, 36.74], [-1.18, 0.92, 36.75], [-0.09, 0.37, 35.9], [-3.67, 7.07, 35.9], [-7.11, 10.7, 34.38], [-5.13, 9.28, 34.42], [-3.46, 7.7, 33.64], [4.05, 4.14, 33.58], [-6.05, 10.06, 33.55], [-9.44, 6.88, 32.84], [-6.71, 9.15, 32.57], [-4.12, 8.47, 31.49], [-7.6, 11.78, 31.49], [-9.54, 7.86, 30.61], [-6.45, 8.39, 30.17], [-8.53, 11.08, 30.58], [-7.77, 10.26, 29.6], [-8.58, 5.94, 29.75], [-5.81, 4.93, 47.15], [-3.56, 3.9, 47.16], [-2.24, 2.12, 46.27], [-7.12, 6.71, 46.27], [-4.68, 4.41, 46.33], [-4.15, 5.52, 45.47], [-1.01, 7.51, 45.46], [-2.45, 2.64, 43.91], [-6.91, 6.19, 43.91], [-4.35, 6.03, 43.1], [-0.81, 7.01, 43.1], [-7.48, 5.12, 43.06], [-6.4, 4.57, 42.2], [-2.96, 4.27, 42.2], [-0.86, 6.37, 40.75], [-4.3, 6.66, 40.75], [-2.89, 4.89, 39.9], [-2.27, 8.15, 39.91], [-5.38, 7.22, 39.9], [-3.41, 2.68, 39.04], [-5.96, 6.15, 39.04], [-3.15, 5.45, 37.61], [-2.01, 7.59, 37.61], [-3.67, 3.24, 36.74], [-5.69, 5.59, 36.74], [-8.18, 7.92, 36.75], [-7.1, 7.37, 35.9], [1.94, 5.67, 35.9], [-5.74, 4.96, 34.32], [-3.53, 3.97, 34.31], [-2.2, 2.06, 33.64], [-7.01, 6.92, 33.62], [-4.62, 4.49, 33.44], [-4.1, 5.63, 32.63], [-5.11, 3.43, 32.52], [-2.22, 2.63, 31.37], [-6.78, 6.16, 31.37], [-4.41, 6.22, 30.33], [-1.03, 6.8, 29.88], [-7.59, 5.19, 30.61], [-2.53, 8.61, 29.67], [-3.12, 4.12, 29.73]], "relaxed_positions_A": [[-6.3, 10.51, 6.6], [-8.4, 8.41, 6.65], [-8.4, 8.4, 9.42], [-6.3, 10.51, 9.38], [-6.3, 10.51, 12.53], [-8.41, 8.41, 12.53], [-8.41, 8.41, 15.51], [-6.3, 10.51, 15.51], [-6.3, 10.51, 18.48], [-8.41, 8.41, 18.48], [-8.41, 8.41, 21.45], [-6.3, 10.51, 21.45], [-6.28, 10.52, 24.45], [-8.41, 8.51, 24.49], [-8.65, 8.43, 27.48], [-6.02, 10.47, 27.12], [-2.1, 6.31, 6.6], [-4.2, 4.21, 6.65], [-4.2, 4.2, 9.42], [-2.1, 6.3, 9.38], [-2.1, 6.3, 12.53], [-4.2, 4.2, 12.53], [-4.2, 4.2, 15.51], [-2.1, 6.3, 15.51], [-2.1, 6.3, 18.48], [-4.2, 4.2, 18.48], [-4.2, 4.2, 21.45], [-2.1, 6.3, 21.45], [-2.05, 6.36, 24.46], [-4.21, 4.31, 24.43], [-4.11, 4.61, 27.48], [-1.88, 6.16, 27.38], [-6.3, 6.31, 6.6], [-4.2, 8.41, 6.65], [-4.2, 8.4, 9.42], [-6.3, 6.3, 9.38], [-6.3, 6.3, 12.53], [-4.2, 8.41, 12.53], [-4.2, 8.41, 15.51], [-6.3, 6.3, 15.51], [-6.3, 6.3, 18.48], [-4.2, 8.41, 18.48], [-4.2, 8.41, 21.45], [-6.3, 6.3, 21.45], [-6.23, 6.38, 24.32], [-4.24, 8.35, 24.34], [-3.83, 8.84, 27.33], [-5.53, 6.97, 28.13], [-10.5, 10.51, 6.6], [0.01, 0.01, 6.65], [-8.4, 12.61, 9.42], [-10.5, 10.51, 9.38], [2.1, 2.1, 12.53], [0.0, 0.0, 12.53], [0.0, 0.0, 15.51], [2.1, 2.1, 15.51], [2.1, 2.1, 18.48], [0.0, 0.0, 18.48], [0.0, 0.0, 21.45], [-10.51, 10.51, 21.45], [-10.56, 10.44, 24.33], [4.17, 4.28, 24.36], [-8.73, 12.21, 27.38], [-11.01, 9.87, 27.86], [-2.1, 2.1, 6.6], [0.01, 4.21, 6.65], [0.0, 4.2, 9.42], [-2.1, 2.1, 9.38], [-2.1, 2.1, 12.53], [0.0, 4.2, 12.53], [0.0, 4.2, 15.51], [-2.1, 2.1, 15.51], [-2.1, 2.1, 18.48], [0.0, 4.2, 18.48], [0.0, 4.2, 21.45], [-2.1, 2.1, 21.45], [-2.19, 2.0, 24.48], [0.03, 4.24, 24.26], [-0.25, 3.88, 27.19], [-2.41, 1.43, 27.56], [-0.17, 3.54, 47.1], [2.08, 2.52, 47.11], [-9.21, 9.15, 46.22], [-1.48, 5.33, 46.22], [0.96, 3.03, 46.28], [1.49, 4.14, 45.42], [0.43, 1.92, 45.42], [-9.42, 9.67, 43.86], [-1.28, 4.81, 43.86], [1.29, 4.65, 43.06], [0.63, 1.43, 43.05], [-1.84, 3.74, 43.01], [-0.76, 3.19, 42.15], [2.67, 2.89, 42.15], [0.57, 0.79, 40.7], [1.34, 5.28, 40.7], [2.75, 3.5, 39.86], [-0.84, 2.56, 39.86], [0.26, 5.84, 39.85], [-10.38, 9.71, 38.99], [-0.32, 4.77, 38.99], [2.49, 4.07, 37.56], [-0.57, 2.0, 37.56], [-10.64, 10.27, 36.7], [-0.05, 4.21, 36.7], [-2.54, 6.54, 36.7], [-1.46, 5.99, 35.85], [-9.23, 8.49, 35.85], [-0.16, 3.56, 34.27], [2.07, 2.63, 34.28], [-9.1, 9.19, 33.59], [-1.45, 5.53, 33.57], [0.96, 3.09, 33.4], [1.44, 4.19, 32.52], [0.48, 1.98, 32.54], [-9.4, 10.12, 31.36], [-1.52, 5.0, 31.3], [1.28, 4.98, 30.04], [0.92, 1.64, 30.24], [-1.92, 3.8, 30.54], [-0.8, 3.47, 29.62], [3.24, 3.6, 29.81], [-7.17, 10.55, 47.1], [-4.93, 9.53, 47.11], [-3.61, 7.75, 46.22], [-8.48, 12.33, 46.22], [-6.05, 10.04, 46.28], [-9.72, 6.94, 45.42], [-6.58, 8.93, 45.42], [-3.81, 8.27, 43.86], [-8.28, 11.82, 43.86], [-9.92, 7.45, 43.06], [-6.38, 8.43, 43.05], [-8.85, 10.74, 43.01], [-7.76, 10.19, 42.15], [-4.33, 9.89, 42.15], [-6.43, 7.79, 40.7], [-9.87, 8.08, 40.7], [-8.45, 6.31, 39.86], [-7.84, 9.57, 39.86], [-10.95, 8.64, 39.85], [-4.77, 8.31, 38.99], [-7.32, 11.77, 38.99], [-8.72, 6.87, 37.56], [-7.58, 9.01, 37.56], [-5.04, 8.87, 36.7], [-7.06, 11.21, 36.7], [-1.14, 0.93, 36.7], [-0.06, 0.38, 35.85], [-3.63, 7.09, 35.85], [-7.08, 10.7, 34.36], [-5.06, 9.36, 34.4], [-3.44, 7.71, 33.61], [4.02, 4.12, 33.56], [-6.01, 10.08, 33.52], [-9.46, 6.93, 32.78], [-6.66, 9.15, 32.56], [-4.07, 8.45, 31.47], [-7.66, 11.83, 31.49], [-9.6, 7.83, 30.51], [-6.43, 8.39, 30.15], [-8.53, 11.05, 30.59], [-7.71, 10.28, 29.63], [-8.55, 5.91, 29.72], [-5.77, 4.94, 47.1], [-3.53, 3.92, 47.11], [-2.21, 2.14, 46.22], [-7.08, 6.73, 46.22], [-4.65, 4.43, 46.28], [-4.11, 5.54, 45.42], [-0.97, 7.52, 45.42], [-2.41, 2.66, 43.86], [-6.88, 6.21, 43.86], [-4.32, 6.05, 43.06], [-0.77, 7.03, 43.05], [-7.45, 5.14, 43.01], [-6.36, 4.59, 42.15], [-2.93, 4.29, 42.15], [-0.83, 6.39, 40.7], [-4.26, 6.68, 40.7], [-2.85, 4.91, 39.86], [-2.24, 8.17, 39.86], [-5.35, 7.24, 39.85], [-3.37, 2.7, 38.99], [-5.92, 6.17, 38.99], [-3.12, 5.47, 37.56], [-1.97, 7.61, 37.56], [-3.63, 3.26, 36.7], [-5.66, 5.61, 36.7], [-8.15, 7.94, 36.7], [-7.06, 7.39, 35.85], [1.97, 5.69, 35.85], [-5.72, 4.98, 34.32], [-3.51, 3.99, 34.33], [-2.2, 2.07, 33.62], [-7.04, 6.92, 33.59], [-4.61, 4.5, 33.45], [-4.08, 5.62, 32.62], [-5.11, 3.44, 32.54], [-2.2, 2.64, 31.39], [-6.78, 6.17, 31.37], [-4.41, 6.23, 30.33], [-1.02, 6.76, 29.82], [-7.55, 5.19, 30.6], [-2.46, 8.63, 29.67], [-3.17, 4.1, 29.77]], "largest_force_eV_per_A": 0.069}, "notes_on_the_results": {"warnings": ["Spin–orbit coupling may close or invert PbS's gap, so its edges may be out by a few tenths of an eV.", "The joined cell has rearranged, moving an atom of S in PbS by 1.3 Å, and another search could end elsewhere.", "The comparison with measurements had no search of the whole zone, and took every spin–orbit shift from r²SCAN, so it doesn't test how the edges of PbS are found here."]}, "run_times": ["structure search with the learned potential PET-MAD and D3 (206 atoms): 977 s on 16 vCPUs (AMD EPYC).", "r²SCAN+rVV10 potentials and edges of a bulk crystal in our DFT code, 2 runs (2 to 14 atoms): 5 to 7 s each on 16 vCPUs (AMD EPYC).", "HSE06 band edges of a bulk crystal in our DFT code, 2 runs (2 to 14 atoms): 8 to 24 s each on 16 vCPUs (AMD EPYC).", "r²SCAN+rVV10 relaxation of a slab in our DFT code, 3 runs (80 to 206 atoms): 32 to 1,568 s each on 16 vCPUs (AMD EPYC).", "r²SCAN+rVV10 single point of a slab in our DFT code, 3 runs (80 to 206 atoms): 23 to 318 s each on 16 vCPUs (AMD EPYC).", "HSE06 band edges of PbS, at listed points and over the zone, in our DFT code (2 atoms): 9 s on 16 vCPUs (AMD EPYC).", "HSE06 band edges of PbS over the zone, without and with spin–orbit coupling, each started from r²SCAN, in our DFT code (2 atoms): 54 s on 16 vCPUs (Intel Xeon).", "HSE06 band edges of Ag₂SO₄, at listed points and over the zone, in our DFT code (14 atoms): 24 s on 16 vCPUs (AMD EPYC)."]}